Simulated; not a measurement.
{"material": "P-3m1 Mg₃Sb₂(0001) on F-43m GaP(111)B", "family": "junctions of semiconductors and insulators", "design": {"substrate": "GaP", "film": "Mg3Sb2", "fit": 1}, "method": "One abrupt interface between two stoichiometric slabs in vacuum, at 0 K, with the film strained to the substrate. Each crystal was relaxed beforehand in r²SCAN+rVV10 in VASP. The learned potential PET-MAD ranked its faces and endings, and with D3 chose the arrangement, and but for a ferromagnet set the film's thinning and inner displacements and each slab's far face, which DFT holds as they are. r²SCAN+rVV10 in our DFT code (PAW, 480 eV, dipole correction) relaxed up to 6 Å on each side of the interface, and the same atoms of each slab alone, for up to three pairs of endings. The values are those of the pair with the highest work of separation less what its two cuts cost in the potential. Band edges are those of the unstrained bulk crystals in HSE06, plus any spin–orbit shift from r²SCAN in VASP, lined up by the atoms' potentials in each slab's middle, and followed to the interface along any field there.", "check_against_measurements": {"summary": "The valence offsets were compared with published measurements on 103 pairs, whatever face was measured, and the conduction offsets on 40, many of them derived from measured gaps. They were 0.91 and 0.93 eV off (root mean square). Half of the valence offsets were within 0.38 eV, but 19 missed by over 1 eV, and the worst by 3.9 eV. Sorted afterwards, those with a face that is said to be made neutral by a partly filled plane, or with a warning of a field, did no better than predicting no change, and those with a gap of over 6 eV were about 1.2 eV off. The work and the dipole are unchecked. About a fifth of the library was added after this comparison: most of its magnets, ordered alloys and semimetals, every crystal of over 24 atoms, and those with Pr, Nd or a noble gas.", "properties": {"valence offset": {"bar": "missed, with a mean error in a change of 0.92 eV, against a bar of 0.35 and 1.76 for predicting no change", "least_change_taken_as_resolved": "0.95 eV"}, "conduction offset": {"bar": "missed, with a mean error in a change of 0.70 eV, against a bar of 0.35 and 1.42 for predicting no change", "least_change_taken_as_resolved": "0.95 eV"}}}, "known_limit": "Where a line on other endings gives only their values, their warnings weren't printed. Such an ending may have a field, charge in its bands, next to no gap or rearranged atoms, as about half of those in a test of junctions did. Our DFT code often warns that a k-mesh, which is shifted off Γ, lacks the crystal's symmetry. For 107 bulk crystals with that warning, the HSE06 gaps were within 0.1 eV of VASP's. Its effect on the slabs is untested.", "warnings": ["Nothing tests whether the two crystals would react, or whether this interface could be grown. Other faces, endings or oxygen contents can give very different values."], "caution": "Some of these results are doubtful; see the notes after them.", "substrate": {"formula": "GaP", "space_group": "F-43m", "lattice_lengths_A": [5.434, 5.434, 5.434], "face": "(111)B", "cells_in_the_ending": 4, "outer_planes_before_relaxing": "Ga, P₄ at 2.4 Å", "hse06_gap_eV": 2.21, "spin_orbit_coupling_included": true, "bare_ionisation_energy_eV": 5.19, "bare_electron_affinity_eV": 2.97}, "film": {"formula": "Mg3Sb2", "space_group": "P-3m1", "lattice_lengths_A": [4.559, 4.559, 7.203], "face": "(0001)", "cells_in_the_ending": 1, "outer_planes_before_relaxing": "Mg, Sb at 1.0 Å, Mg at 2.6 Å", "hse06_gap_eV": 0.52, "spin_orbit_coupling_included": true, "bare_ionisation_energy_eV": 3.14, "bare_electron_affinity_eV": 2.63}, "fit": "3 cells of Mg₃Sb₂(0001) on 4 of GaP(111)B, with [01-10] along [10-1], in 51.2 Å² and 124 atoms; the film is strained by −2.7% and −2.7% in the plane and +1.7% along its normal", "values": {"valence_offset_eV": 0.27, "conduction_offset_eV": -1.42, "work_of_separation_J_per_m2": 1.49, "shortest_distance_across_A": 2.5, "interface_dipole_eV": -1.77, "alignment": "straddling (type I), with the lower conduction edge in Mg₃Sb₂ and the higher valence edge in Mg₃Sb₂"}, "standard_errors": {}, "definitions": {"valence_offset_eV": "The film's valence edge less the substrate's.", "conduction_offset_eV": "The film's conduction edge less the substrate's.", "work_of_separation_J_per_m2": "The energy to part the interface into two relaxed slabs, with the film still strained.", "shortest_distance_across_A": "The shortest distance between an atom of the substrate and one of the film.", "interface_dipole_eV": "How far joining raises the film's levels against the substrate's, from where a common vacuum level puts them."}, "search": ["the learned potential PET-MAD, with D3's dispersion, relaxed 32 placings of 2 pairs of endings, and has a work of separation of 1.56 J/m² for this one", "GaP(111)B is made neutral by a partly filled outer plane, and ends, before relaxing and in 4 cells of its face, in Ga, P₄ at 2.4 Å", "Mg₃Sb₂ ends, before relaxing and in one cell of its face, in Mg, Sb at 1.0 Å, Mg at 2.6 Å"], "other_endings": ["in the same DFT with GaP ending in P₃, Ga₄ at 0.8 Å, which ranks 0.64 J/m² behind: valence offset +1.24 eV, conduction offset −0.45 eV, dipole −2.12 eV and work of separation 0.99 J/m²"], "bonding": "shortest distance across 2.50 Å (Mg–P, the film's atom first); contacts within 1.17 times their covalent radii and 0.7 Å of both atoms' shortest: Mg–P 5.9 per nm² at 2.50 Å, Sb–Ga 5.9 per nm² at 2.74–2.75 Å, Mg–Ga 5.9 per nm² at 2.97–2.98 Å", "structure": {"cell_A": [[7.685, 0.0, 0.0], [-3.843, 6.656, 0.0], [0.0, 0.0, 67.2]], "symbols": "Ga Ga Ga P P P P Ga Ga Ga Ga P P P P Ga Ga Ga Ga P P P P Ga Ga Ga Ga P P P P Ga Ga Ga Ga P P P P Ga Ga Ga Ga P P P P Ga Ga Ga Ga P P P P Ga Ga Ga Ga P P P P Ga Mg Sb Mg Sb Mg Mg Sb Mg Sb Mg Mg Sb Mg Sb Mg Mg Sb Mg Sb Mg Mg Sb Mg Sb Mg Mg Sb Mg Sb Mg Mg Sb Mg Sb Mg Mg Sb Mg Sb Mg Mg Sb Mg Sb Mg Mg Sb Mg Sb Mg Mg Sb Mg Sb Mg Mg Sb Mg Sb Mg", "substrate_atoms": 64, "positions_from_the_learned_potential_A": [[0.14, 4.36, 7.56], [1.92, 1.27, 7.57], [3.71, 4.36, 7.56], [4.05, 2.1, 7.67], [1.92, 5.79, 7.67], [-0.21, 2.1, 7.67], [-1.92, 5.55, 7.74], [1.92, 5.56, 10.06], [3.85, 2.22, 10.06], [-1.92, 5.55, 10.15], [-0.01, 2.22, 10.06], [5.77, 3.32, 10.88], [7.68, 0.01, 10.88], [1.92, 3.33, 10.87], [3.85, 0.01, 10.88], [-0.0, 0.0, 13.23], [-1.92, 3.33, 13.23], [3.84, 0.0, 13.23], [1.92, 3.33, 13.23], [0.0, 4.44, 14.01], [1.92, 1.11, 14.01], [3.84, 4.44, 14.01], [5.76, 1.11, 14.01], [1.92, 1.11, 16.37], [-0.0, 4.44, 16.37], [5.76, 1.11, 16.37], [3.84, 4.44, 16.37], [1.92, 5.55, 17.15], [3.84, 2.22, 17.15], [-1.92, 5.55, 17.15], [0.0, 2.22, 17.15], [3.84, 2.22, 19.5], [1.92, 5.55, 19.5], [-0.0, 2.22, 19.5], [-1.92, 5.55, 19.5], [-0.0, 0.0, 20.29], [-1.92, 3.33, 20.29], [3.84, 0.0, 20.29], [1.92, 3.33, 20.29], [-1.92, 3.33, 22.64], [-0.0, 0.0, 22.64], [1.92, 3.33, 22.64], [3.84, 0.0, 22.64], [1.92, 1.11, 23.43], [-0.0, 4.44, 23.43], [5.76, 1.11, 23.43], [3.84, 4.44, 23.43], [0.01, 4.46, 25.78], [1.9, 1.1, 25.78], [3.86, 4.42, 25.78], [5.77, 1.11, 25.78], [3.83, 2.19, 26.56], [1.95, 5.54, 26.55], [-0.01, 2.24, 26.56], [-1.92, 5.54, 26.55], [1.98, 5.6, 28.91], [3.86, 2.14, 28.91], [-1.92, 5.54, 28.9], [-0.07, 2.23, 28.91], [5.69, 3.33, 29.74], [0.05, 0.06, 29.74], [1.92, 3.33, 29.67], [0.03, 6.58, 29.74], [1.93, 3.32, 32.01], [3.22, 5.53, 59.64], [4.5, 3.31, 58.78], [-1.89, 5.53, 57.06], [3.22, 5.53, 55.44], [4.5, 3.31, 54.38], [3.22, 5.53, 52.5], [4.5, 3.31, 51.44], [-1.9, 5.53, 49.78], [3.22, 5.53, 48.11], [4.5, 3.31, 47.06], [3.22, 5.53, 45.17], [4.5, 3.31, 44.11], [-1.9, 5.53, 42.45], [3.22, 5.53, 40.79], [4.5, 3.31, 39.73], [3.22, 5.53, 37.85], [4.54, 3.31, 36.78], [-1.9, 5.52, 35.11], [3.09, 5.33, 33.48], [4.9, 3.32, 32.14], [3.22, 1.1, 59.64], [0.66, 5.53, 58.78], [5.79, 1.09, 57.06], [3.22, 1.09, 55.44], [0.66, 5.53, 54.38], [3.22, 1.09, 52.5], [0.66, 5.53, 51.44], [5.79, 1.09, 49.78], [3.22, 1.09, 48.11], [0.66, 5.53, 47.06], [3.22, 1.09, 45.17], [0.66, 5.53, 44.11], [5.79, 1.09, 42.45], [3.22, 1.09, 40.79], [0.66, 5.53, 39.73], [3.22, 1.09, 37.85], [0.64, 5.56, 36.78], [5.79, 1.09, 35.13], [3.09, 1.31, 33.47], [0.45, 5.9, 32.13], [-0.62, 3.31, 59.64], [0.66, 1.09, 58.78], [1.95, 3.31, 57.06], [-0.62, 3.31, 55.44], [0.66, 1.09, 54.38], [-0.62, 3.31, 52.5], [0.66, 1.09, 51.44], [1.94, 3.31, 49.78], [-0.62, 3.31, 48.11], [0.66, 1.09, 47.06], [-0.62, 3.31, 45.17], [0.66, 1.09, 44.11], [1.94, 3.31, 42.45], [-0.62, 3.31, 40.79], [0.66, 1.09, 39.73], [-0.62, 3.31, 37.85], [0.64, 1.06, 36.78], [1.94, 3.31, 35.31], [-0.39, 3.32, 33.47], [0.44, 0.75, 32.14]], "relaxed_positions_A": [[0.14, 4.36, 7.56], [1.92, 1.27, 7.57], [3.71, 4.36, 7.56], [4.05, 2.1, 7.67], [1.92, 5.79, 7.67], [-0.21, 2.1, 7.67], [-1.92, 5.55, 7.74], [1.92, 5.56, 10.06], [3.85, 2.22, 10.06], [-1.92, 5.55, 10.15], [-0.01, 2.22, 10.06], [5.77, 3.32, 10.88], [7.68, 0.01, 10.88], [1.92, 3.33, 10.87], [3.85, 0.01, 10.88], [0.0, 0.0, 13.23], [-1.92, 3.33, 13.23], [3.84, 0.0, 13.23], [1.92, 3.33, 13.23], [0.0, 4.44, 14.01], [1.92, 1.11, 14.01], [3.84, 4.44, 14.01], [5.76, 1.11, 14.01], [1.92, 1.11, 16.37], [0.0, 4.44, 16.37], [5.76, 1.11, 16.37], [3.84, 4.44, 16.37], [1.92, 5.55, 17.15], [3.84, 2.22, 17.15], [-1.92, 5.55, 17.15], [0.0, 2.22, 17.15], [3.84, 2.22, 19.5], [1.92, 5.55, 19.5], [0.0, 2.22, 19.5], [-1.92, 5.55, 19.5], [0.0, 0.0, 20.29], [-1.92, 3.33, 20.29], [3.84, 0.0, 20.29], [1.92, 3.33, 20.29], [-1.92, 3.33, 22.64], [0.0, 0.0, 22.64], [1.92, 3.33, 22.64], [3.84, 0.0, 22.64], [1.92, 1.11, 23.43], [0.0, 4.44, 23.43], [5.76, 1.11, 23.43], [3.84, 4.44, 23.43], [0.01, 4.46, 25.78], [1.9, 1.1, 25.78], [3.86, 4.42, 25.78], [5.77, 1.11, 25.78], [3.82, 2.19, 26.56], [1.95, 5.54, 26.56], [-0.01, 2.25, 26.56], [-1.92, 5.54, 26.56], [1.97, 5.59, 28.91], [3.86, 2.15, 28.91], [-1.92, 5.54, 28.9], [-0.06, 2.23, 28.91], [5.7, 3.34, 29.74], [0.05, 0.05, 29.74], [1.92, 3.32, 29.68], [0.03, 6.58, 29.74], [1.93, 3.32, 32.03], [3.22, 5.54, 59.66], [4.5, 3.32, 58.81], [-1.9, 5.53, 57.08], [3.22, 5.53, 55.46], [4.5, 3.31, 54.4], [3.22, 5.53, 52.52], [4.5, 3.31, 51.46], [-1.9, 5.53, 49.8], [3.22, 5.53, 48.14], [4.5, 3.31, 47.08], [3.22, 5.53, 45.19], [4.5, 3.31, 44.14], [-1.9, 5.53, 42.48], [3.22, 5.53, 40.81], [4.5, 3.31, 39.76], [3.22, 5.53, 37.87], [4.54, 3.31, 36.81], [-1.91, 5.53, 35.08], [3.09, 5.33, 33.51], [4.9, 3.32, 32.12], [3.22, 1.1, 59.66], [0.66, 5.53, 58.81], [5.79, 1.09, 57.08], [3.22, 1.09, 55.46], [0.65, 5.53, 54.4], [3.22, 1.1, 52.52], [0.66, 5.53, 51.46], [5.78, 1.09, 49.8], [3.22, 1.09, 48.14], [0.65, 5.53, 47.08], [3.22, 1.1, 45.19], [0.66, 5.53, 44.14], [5.78, 1.09, 42.48], [3.22, 1.09, 40.81], [0.65, 5.53, 39.76], [3.22, 1.1, 37.87], [0.64, 5.56, 36.81], [5.78, 1.1, 35.08], [3.09, 1.31, 33.5], [0.44, 5.89, 32.11], [-0.63, 3.32, 59.66], [0.66, 1.1, 58.81], [1.94, 3.31, 57.08], [-0.63, 3.31, 55.46], [0.65, 1.09, 54.4], [-0.62, 3.31, 52.52], [0.66, 1.09, 51.46], [1.94, 3.31, 49.8], [-0.63, 3.31, 48.14], [0.65, 1.09, 47.08], [-0.62, 3.31, 45.19], [0.66, 1.09, 44.14], [1.94, 3.31, 42.48], [-0.63, 3.31, 40.81], [0.65, 1.09, 39.76], [-0.62, 3.31, 37.87], [0.64, 1.06, 36.81], [1.93, 3.31, 35.35], [-0.39, 3.31, 33.51], [0.45, 0.74, 32.11]], "largest_force_eV_per_A": 0.039}, "notes_on_the_results": {"warnings": ["Alone, the slab of GaP has states deep in its gap, as a face that isn't fully reconstructed does. Its bare levels, the dipole and the work may therefore be far from a real surface's."]}, "run_times": ["structure search with the learned potential PET-MAD and D3 (124 atoms): 241 s on 16 vCPUs (AMD EPYC).", "r²SCAN+rVV10 potentials and edges of a bulk crystal in our DFT code, 2 runs (2 to 5 atoms): 3 to 9 s each on 16 vCPUs (AMD EPYC).", "HSE06 band edges of a bulk crystal in our DFT code, 2 runs (2 to 5 atoms): 8 s each on 16 vCPUs (AMD EPYC, Intel Xeon).", "r²SCAN+rVV10 relaxation of a slab in our DFT code, 5 runs (60 to 124 atoms): 73 to 1,458 s each on 16 vCPUs (AMD EPYC, Intel Xeon).", "r²SCAN+rVV10 single point of a slab in our DFT code, 5 runs (60 to 124 atoms): 75 to 438 s each on 16 vCPUs (AMD EPYC, Intel Xeon)."]}